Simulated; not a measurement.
{"formula": "K2AuAt", "space_group": "P2_1/m", "property": "effective masses", "method": {"name": "r²SCAN+rVV10 without spin–orbit coupling or phonons, as the bare bands' conductivity masses, averaged over each edge's carriers at 300 K", "program": "The DFT code and BoltzTraP2 26.3.1", "known_error": "In our tests against HSE06 with spin–orbit coupling, r²SCAN's mean masses were 8% off for the electrons of 12 semiconductors and 13% off for the holes of nine, which were mostly too light."}, "notes": ["A carrier's mass is the harmonic mean over directions.", "The distance to the next band is the least at one k-point, among the states within 0.1 eV of the edge.", "Spin–orbit coupling on its heavy atoms can change the masses markedly.", "Coordinates of k are in the reciprocal axes of the conventional cell.", "The remaining notes are on the crystal's structure and ground state.", "Nearly all the compounds of At from which the hull is built are copies of like elements' compounds, so a missing competing phase is likelier than usual.", "Spin–orbit coupling, left out unless a result names it, is strong in At. In our r²SCAN tests it raised four astatides' formation energies by 0.2 eV per At atom, lowered KAtF₄'s by as much, and narrowed the astatides' gaps by up to 0.9 eV.", "The gap in r²SCAN+rVV10 is typically 20 to 30% too narrow, by our tests."], "values": {"electron_mass_mₑ": 0.56, "electron_masses_by_direction_mₑ": {"along b": 0.28, "at 2° from a": 0.62, "at 2° from the normal to the ab plane": 4.6}, "electron_density_of_states_mass_mₑ": 2.3, "effective_density_of_conduction_states_at_300_K_per_cm3": 8.6e+19, "conduction_bottom_at": "near k = (0.5, 0.35, −0.37)", "distance_to_the_next_conduction_band_eV": 0.74, "hole_mass_mₑ": 1.6, "hole_masses_by_direction_mₑ": {"at 15° from the normal to the bc plane": 1.0, "at 15° from c": 2.1, "along b": 2.7}, "hole_density_of_states_mass_mₑ": 2.8, "effective_density_of_valence_states_at_300_K_per_cm3": 1.2e+20, "valence_top_at": "near k = (0.12, 0.02, −0.35)", "distance_to_the_next_valence_band_eV": 1.38}, "structure": {"cell": {"a": 6.816, "b": 4.925, "c": 9.257, "beta": 102.94}, "sites": [["K", "2e", 0.1722, 0.25, 0.1331], ["K", "2e", 0.3048, 0.25, 0.6949], ["Au", "2e", 0.6187, 0.25, 0.0347], ["At", "2e", 0.7777, 0.25, 0.5971]], "relaxed_in": "r²SCAN+rVV10", "starting_structure": "a guess, made by putting other elements into another crystal's structure, with its cell estimated from like compounds, by learned potentials and a fit to DFT's volumes"}, "ground_state": {"method": "r²SCAN+rVV10", "program": "dft", "energy_above_hull_meV_per_atom": 45, "magnetic_order": "none"}, "run_times": {"this_property": ["r²SCAN+rVV10 single point with band energies, 6 runs (8 atoms, 36 k-points): from 10 s (bands at 188 k-points) to 40 s (bands at 320 k-points) on 16 vCPUs, summing to 2.9 min.", "r²SCAN+rVV10 single point with band energies (8 atoms, 36 k-points, bands at 2 k-points): 35 s on 4 vCPUs (Intel Xeon).", "BoltzTraP2, band interpolation and Boltzmann transport (8 atoms, 3 bands, 727 irreducible k-points): 24 s on 4 vCPUs (AMD EPYC).", "Together these used 51 vCPU-minutes."]}}